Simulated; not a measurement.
{"material": "I4mm Pb₂ZrTiO₆(110) [perovskite (100)] on F-43m CdS(100)", "family": "junctions of semiconductors and insulators", "design": {"substrate": "CdS F-43m", "film": "Pb2ZrTiO6", "fit": 1}, "method": "One abrupt interface between two stoichiometric slabs in vacuum, at 0 K, with the film strained to the substrate. Indices are on the axes of each space group's standard setting. Each crystal was relaxed beforehand in r²SCAN+rVV10 in VASP. The learned potential PET-MAD ranked its faces and endings, and with D3 chose the arrangement, and but for magnetic metals and some other magnets set the film's thinning and inner displacements and each slab's far face, which DFT holds as they are. r²SCAN+rVV10 in our DFT code (PAW, 480 eV, dipole correction) relaxed up to 6 Å on each side of the interface, and the same atoms of each slab alone, for up to three pairs of endings. The values are those of the pair with the highest work of separation less the cost of its two cuts, which is the potential's less what the bare slabs gain in DFT. Band edges are those of the unstrained bulk crystals in HSE06, plus any spin–orbit shift, lined up by the atoms' potentials in each slab's middle, and followed to the interface along any field there. The spin–orbit shifts of Pb₂ZrTiO₆ are HSE06's own, on that build. They're how far the whole zone's edges move, against the mean potential, when the coupling is turned on. The spin–orbit shifts of CdS are from r²SCAN in VASP.", "check_against_measurements": {"summary": "The valence offsets were compared with published measurements on 103 pairs, whatever face was measured, and the conduction offsets on 40, many of them derived from measured gaps. They were 0.91 and 0.93 eV off (root mean square). Half of the valence offsets were within 0.38 eV, but 19 missed by over 1 eV, and the worst by 3.9 eV. Sorted afterwards, those with a face that is said to be made neutral by a partly filled plane, or with a warning of a field, did no better than predicting no change, and those with a gap of over 6 eV were about 1.2 eV off. The work and the dipole are unchecked. About a fifth of the library was added after this comparison: most of its magnets, ordered alloys and semimetals, every crystal of over 24 atoms, and those with Pr, Nd or a noble gas.", "properties": {"valence offset": {"bar": "missed, with a mean error in a change of 0.92 eV, against a bar of 0.35 and 1.76 for predicting no change", "least_change_taken_as_resolved": "0.95 eV"}, "conduction offset": {"bar": "missed, with a mean error in a change of 0.70 eV, against a bar of 0.35 and 1.42 for predicting no change", "least_change_taken_as_resolved": "0.95 eV"}}}, "known_limit": "Our DFT code often warns that a k-mesh, which is shifted off Γ, lacks the crystal's symmetry. For 107 bulk crystals with that warning, the HSE06 gaps were within 0.1 eV of VASP's. Its effect on the slabs is untested.", "warnings": ["Pb₂ZrTiO₆ is a small ordered cell, which stands for a crystal whose mixed atoms are usually disordered. Its gap and band edges may differ from a random one's by a few tenths of an eV.", "Nothing tests how far the two crystals would react in time, or whether this interface could be grown. Other faces, endings or oxygen contents can give very different values."], "caution": "Some of these results are doubtful; see the notes after them.", "substrate": {"formula": "CdS", "space_group": "F-43m", "lattice_lengths_A": [5.862, 5.862, 5.862], "face": "(100)", "cells_in_the_ending": 2, "outer_planes_before_relaxing": "Cd, S₂ at 1.5 Å, Cd₂ at 2.9 Å", "on_the_relaxed_bare_face": "each element's outermost atom lies at a depth of 0.0 Å for Cd and 0.2 Å for S", "hse06_gap_eV": 2.11, "r2scan_rvv10_gap_without_spin_orbit_coupling_eV": 1.5, "spin_orbit_coupling_included": true, "bare_ionisation_energy_eV": 6.21, "bare_electron_affinity_eV": 4.1}, "film": {"formula": "Pb2ZrTiO6", "space_group": "I4mm", "lattice_lengths_A": [5.683, 5.683, 8.287], "face": "(110)", "cells_in_the_ending": 1, "outer_planes_before_relaxing": "ZrTiO₄, Pb₂O₂ at 2.0 Å", "on_the_relaxed_bare_face": "each element's outermost atom lies at a depth of 0.0 Å for O, 0.1 Å for Zr, 0.2 Å for Ti and 1.6 Å for Pb", "note": "The lattice lengths are the unstrained crystal's, and the bare levels the strained film's.", "hse06_gap_eV": 3.11, "r2scan_rvv10_gap_without_spin_orbit_coupling_eV": 2.58, "spin_orbit_coupling_included": true, "bare_ionisation_energy_eV": 5.83, "bare_electron_affinity_eV": 2.72}, "fit": "1 cell of Pb₂ZrTiO₆(110) on 2 of CdS(100), with [1-1-1] along [001], in 34.4 Å² and 82 atoms; the film is strained by +3.1% and +0.0% in the plane and −0.9% along its normal", "values": {"valence_offset_eV": 0.11, "conduction_offset_eV": 1.11, "work_of_separation_J_per_m2": 1.05, "shortest_distance_across_A": 2.18, "interface_dipole_eV": -0.28, "alignment": "between types I and II, as the two valence edges are nearly level"}, "standard_errors": {}, "definitions": {"valence_offset_eV": "The film's valence edge less the substrate's.", "conduction_offset_eV": "The film's conduction edge less the substrate's.", "work_of_separation_J_per_m2": "The energy to part the interface into two relaxed slabs, with the film still strained.", "shortest_distance_across_A": "The shortest distance between an atom of the substrate and one of the film.", "interface_dipole_eV": "How far joining raises the film's levels against the substrate's, from where a common vacuum level puts them."}, "search": ["the learned potential PET-MAD, with D3's dispersion, relaxed 64 placings of 4 pairs of endings, and has a work of separation of 1.10 J/m² for this one", "CdS(100) is made neutral by a partly filled outer plane, and ends, before relaxing and in 2 cells of its face, in Cd, S₂ at 1.5 Å, Cd₂ at 2.9 Å", "Pb₂ZrTiO₆ ends, before relaxing and in one cell of its face, in ZrTiO₄, Pb₂O₂ at 2.0 Å", "Pb₂ZrTiO₆'s indices are on its ordered cell's axes, and its (110) is the (100) face of its parent perovskite"], "other_endings": null, "bonding": "shortest distance across 2.18 Å (O–Cd, the film's atom first); contacts within 1.17 times their covalent radii and 0.7 Å of both atoms' shortest: O–Cd 2.9 per nm² at 2.18 Å, Zr–S 2.9 per nm² at 2.79 Å, Ti–S 2.9 per nm² at 2.82 Å", "structure": {"cell_A": [[4.145, 4.145, 0.0], [-4.145, 4.145, 0.0], [0.0, 0.0, 56.0]], "symbols": "Cd S S Cd Cd S S Cd Cd S S Cd Cd S S Cd Cd S S Cd Cd S S Cd Cd S S Cd Cd S S Cd O Pb Pb O Zr Ti O O O O O Pb Pb O Zr Ti O O O O O Pb Pb O Zr Ti O O O O O Pb Pb O Zr Ti O O O O O Pb Pb O Zr Ti O O O O", "substrate_atoms": 32, "positions_from_the_learned_potential_A": [[0.0, 8.28, 7.36], [1.82, 4.14, 7.56], [-1.82, 4.14, 7.56], [-2.07, 6.21, 9.05], [2.07, 6.22, 9.05], [0.0, 2.06, 10.53], [-0.0, 6.23, 10.53], [-0.0, 0.0, 11.98], [-0.0, 4.15, 11.98], [2.07, 4.15, 13.45], [-2.07, 4.15, 13.45], [-2.07, 6.22, 14.91], [-2.07, 2.07, 14.91], [-0.0, 2.07, 16.38], [-0.0, 6.22, 16.38], [-4.15, 4.15, 17.84], [0.0, 4.15, 17.84], [2.07, 4.15, 19.31], [-2.07, 4.15, 19.31], [2.07, 2.07, 20.77], [-2.07, 2.07, 20.77], [-0.0, 2.07, 22.24], [-0.0, 6.22, 22.24], [-4.15, 4.15, 23.71], [0.0, 4.15, 23.71], [2.06, 4.14, 25.16], [-2.06, 4.15, 25.18], [2.07, 2.09, 26.62], [2.0, 6.2, 26.61], [-0.03, 1.79, 28.03], [-0.02, 6.49, 28.11], [-0.16, 4.15, 28.52], [0.17, 1.54, 48.64], [2.66, 4.15, 48.58], [-1.8, 4.56, 48.54], [-0.26, 6.29, 48.53], [0.09, 2.14, 46.69], [0.2, 6.23, 46.7], [0.13, 4.14, 46.79], [3.82, 3.96, 46.56], [-2.11, 2.16, 46.74], [-2.06, 5.77, 46.61], [-0.08, 6.01, 44.74], [-1.81, 4.38, 44.68], [2.41, 4.3, 44.56], [-0.04, 1.87, 44.6], [0.14, 6.23, 42.68], [0.19, 2.11, 42.68], [4.07, 4.08, 42.69], [-0.02, 3.96, 42.68], [-2.1, 6.06, 42.69], [2.14, 5.99, 42.68], [-0.04, 1.86, 40.76], [2.38, 4.35, 40.78], [-1.76, 4.35, 40.61], [-0.05, 6.01, 40.62], [0.14, 2.09, 38.7], [0.19, 6.26, 38.7], [-0.08, 4.08, 38.71], [-0.02, 8.11, 38.7], [2.04, 6.06, 38.71], [-2.0, 5.99, 38.7], [-0.04, 6.01, 36.78], [-1.76, 4.35, 36.79], [2.38, 4.35, 36.63], [-0.05, 1.87, 36.64], [0.13, 6.23, 34.74], [0.2, 2.13, 34.73], [-0.07, 8.22, 34.7], [0.01, 3.96, 34.78], [-2.1, 6.09, 34.77], [2.14, 5.98, 34.74], [-0.05, 1.96, 32.78], [2.36, 4.36, 32.8], [-1.69, 4.18, 32.46], [0.01, 5.96, 32.69], [0.25, 1.96, 30.78], [0.21, 6.31, 30.88], [0.03, 4.03, 30.73], [0.06, 8.13, 30.95], [2.02, 6.13, 30.82], [-1.93, 6.01, 30.8]], "relaxed_positions_A": [[0.0, 8.28, 7.36], [1.82, 4.14, 7.56], [-1.82, 4.14, 7.56], [-2.07, 6.21, 9.05], [2.07, 6.22, 9.05], [0.0, 2.06, 10.53], [-0.0, 6.23, 10.53], [0.0, 0.0, 11.98], [0.0, 4.15, 11.98], [2.07, 4.15, 13.45], [-2.07, 4.15, 13.45], [-2.07, 6.22, 14.91], [-2.07, 2.07, 14.91], [0.0, 2.07, 16.38], [0.0, 6.22, 16.38], [-4.15, 4.15, 17.84], [0.0, 4.15, 17.84], [2.07, 4.15, 19.31], [-2.07, 4.15, 19.31], [2.07, 2.07, 20.77], [-2.07, 2.07, 20.77], [0.0, 2.07, 22.24], [0.0, 6.22, 22.24], [-4.15, 4.15, 23.71], [0.0, 4.15, 23.71], [2.06, 4.15, 25.14], [-2.06, 4.16, 25.17], [2.04, 2.11, 26.64], [1.97, 6.2, 26.62], [-0.06, 1.82, 28.04], [-0.04, 6.5, 28.11], [-0.29, 4.17, 28.62], [0.21, 1.54, 48.67], [2.69, 4.15, 48.6], [-1.76, 4.56, 48.57], [-0.22, 6.29, 48.56], [0.12, 2.13, 46.72], [0.23, 6.23, 46.73], [0.17, 4.13, 46.82], [3.86, 3.96, 46.59], [-2.07, 2.16, 46.76], [-2.03, 5.76, 46.63], [-0.05, 6.0, 44.76], [-1.78, 4.37, 44.7], [2.45, 4.3, 44.59], [-0.01, 1.87, 44.63], [0.18, 6.23, 42.71], [0.23, 2.11, 42.71], [4.1, 4.08, 42.71], [0.02, 3.96, 42.71], [-2.07, 6.05, 42.72], [2.18, 5.99, 42.71], [-0.0, 1.86, 40.79], [2.42, 4.35, 40.8], [-1.73, 4.35, 40.63], [-0.01, 6.01, 40.65], [0.18, 2.08, 38.73], [0.23, 6.25, 38.73], [-0.04, 4.08, 38.73], [0.02, 8.1, 38.73], [2.08, 6.05, 38.73], [-1.97, 5.99, 38.73], [-0.0, 6.0, 36.81], [-1.73, 4.35, 36.82], [2.42, 4.35, 36.65], [-0.01, 1.87, 36.67], [0.17, 6.23, 34.77], [0.24, 2.11, 34.76], [-0.03, 8.23, 34.71], [0.03, 3.95, 34.77], [-2.07, 6.08, 34.79], [2.17, 6.0, 34.74], [-0.01, 1.96, 32.8], [2.39, 4.35, 32.83], [-1.62, 4.13, 32.53], [0.03, 5.96, 32.71], [0.3, 1.92, 30.8], [0.24, 6.29, 30.91], [0.09, 4.01, 30.77], [0.06, 8.12, 30.97], [2.05, 6.14, 30.84], [-1.89, 5.95, 30.76]], "largest_force_eV_per_A": 0.079}, "notes_on_the_results": {"warnings": ["CdS's bare levels, and so the dipole, are those of its partly filled plane, and may be far from a real surface's. So may the line-up, where the crystals hardly bond.", "In the slab of Pb₂ZrTiO₆, the elements' potentials have shifted from the bulk's by amounts that differ by 0.26 eV, and their mean places its edges.", "Alone, the slab of CdS has rearranged, moving an atom of Cd by 1.2 Å, much as in the joined cell. Its bare levels are that slab's, and the work is measured against it.", "In the joined cell, through much of the slab of Pb₂ZrTiO₆, some distances between neighbours have changed by about 0.3 Å beyond any strain, so it may no longer have the structure that is named.", "The comparison with measurements had no search of the whole zone, and took every spin–orbit shift from r²SCAN, so it doesn't test how the edges of Pb₂ZrTiO₆ are found here."], "why_null": "Values of other_endings that aren't known to be sound are left out."}, "run_times": ["structure search with the learned potential PET-MAD and D3 (82 atoms): 208 s on 16 vCPUs (Intel Xeon).", "r²SCAN+rVV10 potentials and edges of a bulk crystal in our DFT code, 2 runs (2 to 10 atoms): 7 to 13 s each on 16 vCPUs (AMD EPYC, Intel Xeon).", "HSE06 band edges of a bulk crystal in our DFT code, 2 runs (2 to 10 atoms): 7 to 39 s each on 16 vCPUs (Intel Xeon).", "r²SCAN+rVV10 relaxation of a slab in our DFT code, 7 runs (32 to 82 atoms): 36 to 360 s each on 16 vCPUs (AMD EPYC, Intel Xeon).", "r²SCAN+rVV10 single point of a slab in our DFT code, 7 runs (32 to 82 atoms): 18 to 94 s each on 16 vCPUs (AMD EPYC).", "HSE06 band edges of CdS, at listed points and over the zone, in our DFT code (2 atoms): 10 s on 16 vCPUs (AMD EPYC).", "HSE06 band edges of Pb₂ZrTiO₆, at listed points and over the zone, in our DFT code (10 atoms): 21 s on 16 vCPUs (AMD EPYC).", "HSE06 band edges of Pb₂ZrTiO₆ over the zone, without and with spin–orbit coupling, each started from r²SCAN, in our DFT code (10 atoms): 351 s on 16 vCPUs (Intel Xeon)."]}